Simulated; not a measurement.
{"formula": "Bi(NO3)3", "space_group": "P2_1/c", "property": "orbital make-up of the electronic states", "method": {"name": "r²SCAN+rVV10, with Löwdin's projections of the states", "program": "our DFT code", "known_error": "In our tests on 61 crystals, our DFT code and VASP agreed within 0.05 eV on a centre and 1 point on a share nine times in ten, but another choice of orbitals often changes a share by 10 to 60% of itself, and typically moves a centre by 0.1 eV, or by 0.3 for an early metal's d and 0.7 for a metal's p."}, "notes": ["Our DFT code projects the states on free atoms' orbitals, made orthogonal by Löwdin's method, and our own script averages over energy, so counts and shares are approximate.", "A shell's centre is the mean energy of the middle 80% of its filled states, over all its element's atoms, and its marks are the means around their 10% and 90% points. Its count includes its share of the bonds, so a formally empty shell has one too.", "What a shell has below the lowest energy that is counted, as in the 2s bands of N, O and F, is left out, so its count can be short.", "Energies are from the valence-band top, and states are counted down to −12 eV, or −17 for Bi 6s. A shell may have gaps between its marks, so its centre is a mean and needn't be a level. Weight in a distant band can pull a mark far out, and the centre too.", "The shares of the highest filled and the lowest empty state are means over any states that are degenerate with them. Those within 0.3 eV can differ, since a flatter band nearby can outweigh that state.", "The rest of the states lies in shells that aren't named, such as most elements' outer s, or in no orbital, as between the atoms.", "These states are calculated without spin–orbit coupling, which would split Bi 6p.", "The remaining notes are on the crystal's structure and ground state.", "Without spin–orbit coupling, a wide gap in r²SCAN+rVV10 of an oxide of Bi is typically within about 10% of the measured edge of absorption.", "With spin–orbit coupling a gap in r²SCAN+rVV10 is usually too narrow, so it needn't be nearer the real one than the gap without."], "caution": "The crystal's structure or ground state is in some doubt; see the notes after the results.", "structure": {"cell": {"a": 10.906, "b": 6.281, "c": 9.77, "beta": 93.16}, "sites": [["Bi", "4e", 0.2335, 0.1536, 0.2166], ["N", "4e", -0.0018, 0.1324, 0.6581], ["N", "4e", 0.2924, 0.7149, 0.2021], ["N", "4e", 0.3843, 0.2092, 0.9744], ["O", "4e", 0.0399, 0.262, 0.5753], ["O", "4e", 0.0598, 0.0879, 0.7667], ["O", "4e", 0.1046, 0.5497, 0.8688], ["O", "4e", 0.2153, 0.6998, 0.6166], ["O", "4e", 0.2652, 0.217, 0.9596], ["O", "4e", 0.3224, 0.527, 0.1907], ["O", "4e", 0.3385, 0.6715, 0.7975], ["O", "4e", 0.4288, 0.1398, 0.0853], ["O", "4e", 0.4448, 0.2289, 0.3805]], "relaxed_in": "r²SCAN+rVV10", "starting_structure": "a guess, made by putting other elements into another crystal's structure, and relaxing or resizing it with learned potentials"}, "values": {"filled_shells": {"Bi 6s": {"electrons_per_atom": 2.0, "centre_eV": -8.04, "lower_mark_eV": -11.2, "upper_mark_eV": -0.8}, "Bi 6p": {"electrons_per_atom": 1.3, "centre_eV": -4.79, "lower_mark_eV": -9.9, "upper_mark_eV": -1.7}, "N 2p": {"electrons_per_atom": 1.8, "centre_eV": -7.53, "lower_mark_eV": -8.0, "upper_mark_eV": -6.9}, "O 2p": {"electrons_per_atom": 4.4, "centre_eV": -3.04, "lower_mark_eV": -8.1, "upper_mark_eV": -0.4}}, "shares_within_0.3_eV_of_the_valence_band_top_percent": {"O 2p": 96, "Bi 6s": 2, "Bi 6p": 1, "the rest": 1}, "shares_within_0.3_eV_of_the_conduction_band_bottom_percent": {"O 2p": 48, "N 2p": 34, "Bi 6p": 13, "the rest": 4}, "shares_of_the_highest_filled_state_percent": {"O 2p": 94, "Bi 6s": 5, "Bi 6p": 1, "the rest": 1}, "shares_of_the_lowest_empty_state_percent": {"O 2p": 46, "N 2p": 33, "Bi 6p": 15, "the rest": 5}}, "ground_state": {"method": "r²SCAN+rVV10", "program": "our DFT code", "energy_above_hull_meV_per_atom": 0, "magnetic_order": "none"}, "notes_on_the_results": {"notes": ["The remaining notes are on the crystal's structure and ground state.", "The ground state's band edges weren't searched for again with spin–orbit coupling, so its gap with that may be too wide."]}, "run_times": {"this_property": ["Our DFT code, r²SCAN+rVV10 single point with density of states (52 atoms, 36 k-points, 270-point k-mesh for the density of states): 1.9 min on 16 vCPUs (AMD EPYC)."]}}